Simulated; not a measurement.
{"series": "Substitutional Cu at the 1/2⟨111⟩ edge dislocation in bcc elements", "what_changes": "the host", "about": "These values are gathered from the members' own records, and the series may have further members that aren't given here. A pair of members is compared in the methods that have both. The methods disagree on it if two put it in opposite orders, each by more than any stated margin, and it's otherwise too close to tell if one is within that margin. Signs are counted likewise. A percentage is null where the mean size is within the margin. Agreement between methods doesn't show that they're right.", "quantities": [{"quantity": "the binding energy at the best place found, in eV (positive for attraction)", "methods_and_checks": ["Plane-wave PAW DFT, on periodic arrays of dislocations 1 to 4 nm apart. PBEsol relaxed the structures, or RPBE those of Fe, Co and Ni, and the other methods are single points. This kind of calculation narrowly missed its check against measurements. r²SCAN gave 9 of 13 bindings within a factor of 1.5 (median error 18%), while H in Al, N in Fe, O in Ta and Ag in Al were 36 to 70% too weak. Differences between like cases had 13 of 16 signs right, but a median error of 53%, where 50% was allowed. That covers only the hosts Al, Fe, Ni, Cu, Ag, Ta and W."], "members": [{"member": "Fe", "note": "Its record lists doubts.", "RPBE": 0.34, "r²SCAN": 0.1}, {"member": "Nb", "PBEsol": 0.58, "r²SCAN": 0.59, "RPBE": 0.52}, {"member": "Mo", "PBEsol": 1.16, "r²SCAN": 1.23, "RPBE": 1.05}, {"member": "Ta", "PBEsol": 0.75, "r²SCAN": 0.78, "RPBE": 0.68}, {"member": "W", "PBEsol": 1.46, "r²SCAN": 1.62, "RPBE": 1.35}], "agreement": {"margin": 0.03, "r²SCAN against RPBE": {"on_each_member's_sign": {"agree": 5, "disagree": 0}, "on_each_pair's_order": {"agree": 10, "disagree": 0}, "mean_difference": 0.076, "mean_absolute_difference_as_percent_of_the_mean_size": 21.8, "mean_absolute_difference_in_changes_between_members_as_percent_of_their_mean_size": 44.3}, "PBEsol against RPBE": {"on_each_member's_sign": {"agree": 4, "disagree": 0}, "on_each_pair's_order": {"agree": 6, "disagree": 0}, "mean_difference": 0.0875, "mean_absolute_difference_as_percent_of_the_mean_size": 9.7, "mean_absolute_difference_in_changes_between_members_as_percent_of_their_mean_size": 6.6}}}]}